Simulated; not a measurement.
{"reaction": "WOCl4 + Si2H6 → WO(SiH3)Cl3 + SiH3Cl", "what": "Silylation in the gas: Cl on W changes places with SiH3 on the Si of Si2H6.", "about": "One reaction of two uncharged molecules in the gas. The first is a precursor for atomic layer or chemical vapour deposition, a fragment of one or the product of its earlier exchanges, and the other a co-reactant, etchant, by-product or radical that it may meet. Such reactions run where doses overlap, and are only analogues of those on a surface. The reaction was listed by rule, so the same pair may react faster in another way, and its molecules may never have been made. Each is taken as a monomer, though some, such as BH3 and many of Al's, dimerise. Formulas show which atoms are joined, and no multiple bonds.", "method": {"program": "PySCF 2.15.1, in Gaussian basis sets with density fitting. Elements beyond Kr have scalar-relativistic core potentials, and lighter ones no relativity.", "search": "The learned potential OrbMol-v2 searched each molecule's shapes, conformers and spins. It sought the path from random guesses with the bonds half made, and by drawing the free molecules together, and followed each saddle down on both sides. Isomers of one complex are taken to interconvert freely.", "structures": "The lowest few forms of each molecule and the lowest path's saddles were relaxed in ωB97X-D3(BJ), in def2-TZVP with def2-SVP on C and H. So were that path's intermediates, and the reactants' complex and the deepest one where the potential binds them by over 34 kJ/mol, in one whole spin. That functional also gave the harmonic vibrations (by finite differences), the dipoles, the Mayer bond orders and the Hirshfeld charges, whose free atoms are spherical, spin-restricted Hartree–Fock ones.", "energies": "Single points on those structures in def2-TZVPD, with no counterpoise correction. ωB97M-V is the main method, and each molecule has the spin that is lowest in it. Open shells are unrestricted, and so is a singlet saddle, pair's complex or molecule with a partly filled d shell, where ωB97X-D3(BJ) finds that lower. Those states were tested for stability only in that functional, from which the others start. The d⁰ molecules of Cr, Ru and Os were tested too, unless a doubt says otherwise, but are taken as open shells only where all four functionals prefer that by 8 kJ/mol or more, since exact exchange favours it. Other singlet molecules are restricted and untested. r²SCAN has no exact exchange, and usually puts barriers too low. Spin–orbit coupling is left out, but for the levels of free O, OH and halogen atoms, which are from separate first-order PBE0 runs in our DFT code.", "CCSD(T)": "On restricted Hartree–Fock orbitals with a frozen core, in def2-TZVPP, plus MP2's change on going to def2-QZVPP. It isn't extrapolated to a complete basis. Transition metals' outer s and p shells, and the d shells of Ga to Br and In to I, are correlated in these valence bases with no counterpoise correction, which overbinds their saddles and complexes (by up to 26 kJ/mol, or 39%, in a few tests in MP2).", "thermal_terms": "Ideal gases at 1 bar, of rigid rotors with unscaled harmonic vibrations, each in one conformer. The entropy of modes under about 100 cm⁻¹ is damped by Grimme's formula. All the methods share these terms."}, "known_errors": ["Against measurements on small molecules, ωB97M-V missed three of our five marks. Its reaction enthalpies are off by 7 kJ/mol on average (8%) in 27 cases with no transition metal, which passed, and by 20 (24%) in 14 with one, which missed. Its 16 rates of abstraction are off threefold on average, which passed. Its 12 other rates are off twentyfold, and their changes between like cases by 106%, which missed. The worst are its only two of transition metals: Ti(NMe2)4 with NH3 is ten million times too slow, for no known reason, and Fe(CO)4 with H2, which changes spin, 20,000 times too fast. Its 20 activation energies are off by 7 kJ/mol (42%), which missed. In that order CCSD(T), which lacks that Ti case, is off by 6%, 16%, elevenfold, eightfold and 21%. Four more cases have no calculated rate. Nearly all the rates are of silanes and germanes, and none is of Mo, W, Ru, Rh or Ir, nor of an exchange between centres, a silylation, an addition to an oxo or a transfer of O.", "In 47 random cases with a rate, most of them small, a separate search from other random starts gave one over ten times higher in 1 (2%), by 300,000 times, and over ten times lower in 2.", "DFT refines only the potential's lowest saddle for a stage, unless that fails. "], "molecules": {"WOCl4": {"spin": "singlet", "reacting_bonds": ["W–Cl 2.28 Å, order 1.10"], "charges_e": ["W +0.69"], "dipole_D": 0.46, "symmetry_number": 4}, "Si2H6": {"spin": "singlet", "reacting_bonds": ["Si–Si 2.33 Å, order 0.95"], "charges_e": ["Si +0.20"], "dipole_D": 0.0, "symmetry_number": 6}, "WO(SiH3)Cl3": {"spin": "singlet", "reacting_bonds": ["W–Si 2.57 Å, order 0.90"], "charges_e": ["W +0.58"], "dipole_D": 0.8, "symmetry_number": 1}, "SiH3Cl": {"spin": "singlet", "reacting_bonds": ["Si–Cl 2.05 Å, order 1.13"], "charges_e": ["Si +0.34"], "dipole_D": 1.34, "symmetry_number": 3}}, "reaction_enthalpy_at_298_K_kJ_mol": {"ωB97M-V": -32.9, "PW6B95-D3(BJ)": -20.4, "PBE0-D3(BJ)": -16.3, "r²SCAN-D4": -4.9, "CCSD(T)": -23.3, "range": "28.0 kJ/mol, 143% of their mean size", "signs": "agree"}, "of_which_zero_point_kJ_mol": 3.7, "reaction_entropy_at_298_K_J_mol_K": 12.4, "ωB97M-V_reaction_free_energy_at_1_bar_kJ_mol": {"100 °C": -37.4, "200 °C": -38.2, "300 °C": -39.0, "400 °C": -39.7}, "paths": [{"whole_spin": "singlet", "tries": 216, "path": "The lowest found, which DFT didn't confirm whole, so it has no rate. A lower one may exist.", "stages": [{"no_saddle_in_DFT": "The potential has one between the reactants' complex and the products' complex. DFT converged one from it, but its descents didn't reach those minima.", "electronic_energy_of_the_potentials_saddle_over_the_free_reactants_kJ_mol": {"ωB97M-V": 126.4, "PW6B95-D3(BJ)": 107.4, "PBE0-D3(BJ)": 109.3, "r²SCAN-D4": 113.8, "range": "19.0 kJ/mol, 17% of their mean size", "signs": "agree"}}]}], "doubts": ["Some of these results are doubtful; see the notes after them."], "notes_on_the_results": {"doubts": ["On the potential the singlet saddle's descent towards the reactants stops in a strained form, about 133 kJ/mol over them. The way between the two wasn't sought, so the barrier may be higher."]}, "run_times": ["search over shapes, conformers and spins, with the learned potential OrbMol-v2, 4 runs (5 to 9 atoms): 12 to 29 s each on 4 vCPUs (AMD EPYC, Intel Xeon).", "ωB97X-D3(BJ) relaxations and vibrations, and single points in four functionals, in PySCF, 2 runs (6 to 9 atoms): 356 to 566 s each on 8 vCPUs (AMD EPYC).", "ωB97X-D3(BJ) relaxations and vibrations, and single points in four functionals, in PySCF, 2 runs (5 to 8 atoms): 37 to 60 s each on 4 vCPUs (AMD EPYC).", "search for a reaction's path, with the learned potential OrbMol-v2, 2 runs (14 atoms): 550 to 643 s each on 16 vCPUs (AMD EPYC).", "ωB97X-D3(BJ) saddle search and vibrations, and single points in four functionals, in PySCF (14 atoms): 6,782 s on 16 vCPUs (AMD EPYC).", "CCSD(T) in a triple-zeta basis, and MP2 in that and a quadruple-zeta one, in PySCF (6 atoms): 892 s on 8 vCPUs (AMD EPYC).", "CCSD(T) in a triple-zeta basis, and MP2 in that and a quadruple-zeta one, in PySCF, 2 runs (5 to 8 atoms): 24 to 59 s each on 4 vCPUs (AMD EPYC).", "CCSD(T) in a triple-zeta basis, and MP2 in that and a quadruple-zeta one, in PySCF (9 atoms): 1,340 s on 16 vCPUs (AMD EPYC)."]}